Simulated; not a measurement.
{"series": "On fluorinated wurtzite ZnO(10-10), with 11.9 F per nm², one Zn atom takes one N₂H₄ after another", "what_changes": "their number", "about": "These values are gathered from the members' own records, and the series may have further members that aren't given here. A pair of members is compared in the methods that have both. The methods disagree on it if two put it in opposite orders, each by more than any stated margin, and it's otherwise too close to tell if one is within that margin. Signs are counted likewise. A percentage is null where the mean size is within the margin. Agreement between methods doesn't show that they're right.", "quantities": [{"quantity": "the energy to take up the last ligand, in eV", "methods_and_checks": ["A model of a step in thermal atomic layer etching. Materials and reagents are varied systematically, so this pair needn't be a known or workable etch. Each value is the energy of its equation's right side less the left, so a large positive one is a very unfavourable step. What isn't in square brackets is a gas. Each gas is the one written molecule, though some would condense or form dimers, as those of Al and Ga do strongly. Plane-wave PAW DFT, with no zero-point terms. Learned potentials proposed the structures, r²SCAN+rVV10 converged them, and any other method is a single point on those. RPBE has no dispersion term, so can put a state that dispersion binds, as it does a large adsorbed molecule, far too high. This sort of step hasn't been checked against measurements on surfaces. With two or more ligands on the atom, one search alone can miss a far lower form. "], "members": [{"member": "1", "note": "[surface] + N₂H₄ → [Zn with 1 N₂H₄]. With 1 N₂H₄, 1 of the surface's own O has changed site. That state's energy includes this, on which the methods can differ much. The whole face can rebuild to a lower form.", "r²SCAN+rVV10": -1.93, "HSE06-D3(BJ)": -1.61, "rev-vdW-DF2": -1.52, "RPBE": -0.42, "ωB97M-V": -1.78}, {"member": "2", "note": "[Zn with 1 N₂H₄] + N₂H₄ → [Zn with 2 N₂H₄]. With 1 N₂H₄, 1 of the surface's own O has changed site. That state's energy includes this, on which the methods can differ much. With 2 N₂H₄, 1 of the surface's own O has changed site. That state's energy includes this, on which the methods can differ much. With 2 N₂H₄, the Zn atom has moved 4.5 Å from its site, and is already partly removed. The whole face can rebuild to a lower form.", "r²SCAN+rVV10": -1.62, "HSE06-D3(BJ)": -1.44, "rev-vdW-DF2": -1.43, "RPBE": -0.79, "ωB97M-V": -1.54}], "agreement": {"margin": 0.03, "all methods but RPBE": {"on_each_member's_sign": {"agree": 2, "disagree": 0}, "on_each_pair's_order": {"agree": 1, "disagree": 0}}, "all methods": {"on_each_member's_sign": {"agree": 2, "disagree": 0}, "on_each_pair's_order": {"agree": 0, "disagree": 1}}, "HSE06-D3(BJ) against r²SCAN+rVV10": {"on_each_member's_sign": {"agree": 2, "disagree": 0}, "on_each_pair's_order": {"agree": 1, "disagree": 0}, "mean_difference": 0.25, "mean_absolute_difference_as_percent_of_the_mean_size": 14.1, "mean_absolute_difference_in_changes_between_members_as_percent_of_their_mean_size": 45.2}, "rev-vdW-DF2 against r²SCAN+rVV10": {"on_each_member's_sign": {"agree": 2, "disagree": 0}, "on_each_pair's_order": {"agree": 1, "disagree": 0}, "mean_difference": 0.3, "mean_absolute_difference_as_percent_of_the_mean_size": 16.9, "mean_absolute_difference_in_changes_between_members_as_percent_of_their_mean_size": 71.0}, "ωB97M-V against r²SCAN+rVV10": {"on_each_member's_sign": {"agree": 2, "disagree": 0}, "on_each_pair's_order": {"agree": 1, "disagree": 0}, "mean_difference": 0.115, "mean_absolute_difference_as_percent_of_the_mean_size": 6.5, "mean_absolute_difference_in_changes_between_members_as_percent_of_their_mean_size": 22.6}, "RPBE against r²SCAN+rVV10": {"on_each_member's_sign": {"agree": 2, "disagree": 0}, "on_each_pair's_order": {"agree": 0, "disagree": 1}, "mean_difference": 1.17, "mean_absolute_difference_as_percent_of_the_mean_size": 65.9, "mean_absolute_difference_in_changes_between_members_as_percent_of_their_mean_size": 219.4}}}, {"quantity": "the energy for the atom to leave with its ligands, in eV", "methods_and_checks": ["A model of a step in thermal atomic layer etching. Materials and reagents are varied systematically, so this pair needn't be a known or workable etch. Each value is the energy of its equation's right side less the left, so a large positive one is a very unfavourable step. What isn't in square brackets is a gas. Each gas is the one written molecule, though some would condense or form dimers, as those of Al and Ga do strongly. Plane-wave PAW DFT, with no zero-point terms. Learned potentials proposed the structures, r²SCAN+rVV10 converged them, and any other method is a single point on those. RPBE has no dispersion term, so can put a state that dispersion binds, as it does a large adsorbed molecule, far too high. This sort of step hasn't been checked against measurements on surfaces. With two or more ligands on the atom, one search alone can miss a far lower form. "], "members": [{"member": "1", "note": "[Zn with 1 N₂H₄] → [vacancy] + ZnF₂(N₂H₄). With 1 N₂H₄, 1 of the surface's own O has changed site. That state's energy includes this, on which the methods can differ much. Around the vacancy, 1 of the surface's own O has changed site. That state's energy includes this, on which the methods can differ much. The whole face can rebuild to a lower form.", "r²SCAN+rVV10": 3.58, "HSE06-D3(BJ)": 3.17, "rev-vdW-DF2": 2.8, "RPBE": 1.13, "ωB97M-V": 3.42}, {"member": "2", "note": "[Zn with 2 N₂H₄] → [vacancy] + ZnF₂(N₂H₄)₂. With 2 N₂H₄, 1 of the surface's own O has changed site. That state's energy includes this, on which the methods can differ much. With 2 N₂H₄, the Zn atom has moved 4.5 Å from its site, and is already partly removed. Around the vacancy, 1 of the surface's own O has changed site. That state's energy includes this, on which the methods can differ much. The whole face can rebuild to a lower form.", "r²SCAN+rVV10": 4.07, "HSE06-D3(BJ)": 3.59, "rev-vdW-DF2": 3.25, "RPBE": 1.31, "ωB97M-V": 3.89}], "agreement": {"margin": 0.03, "all methods but RPBE": {"on_each_member's_sign": {"agree": 2, "disagree": 0}, "on_each_pair's_order": {"agree": 1, "disagree": 0}}, "all methods": {"on_each_member's_sign": {"agree": 2, "disagree": 0}, "on_each_pair's_order": {"agree": 1, "disagree": 0}}, "HSE06-D3(BJ) against r²SCAN+rVV10": {"on_each_member's_sign": {"agree": 2, "disagree": 0}, "on_each_pair's_order": {"agree": 1, "disagree": 0}, "mean_difference": -0.445, "mean_absolute_difference_as_percent_of_the_mean_size": 11.6, "mean_absolute_difference_in_changes_between_members_as_percent_of_their_mean_size": 14.3}, "rev-vdW-DF2 against r²SCAN+rVV10": {"on_each_member's_sign": {"agree": 2, "disagree": 0}, "on_each_pair's_order": {"agree": 1, "disagree": 0}, "mean_difference": -0.8, "mean_absolute_difference_as_percent_of_the_mean_size": 20.9, "mean_absolute_difference_in_changes_between_members_as_percent_of_their_mean_size": 8.2}, "ωB97M-V against r²SCAN+rVV10": {"on_each_member's_sign": {"agree": 2, "disagree": 0}, "on_each_pair's_order": {"agree": 1, "disagree": 0}, "mean_difference": -0.17, "mean_absolute_difference_as_percent_of_the_mean_size": 4.4, "mean_absolute_difference_in_changes_between_members_as_percent_of_their_mean_size": 4.1}, "RPBE against r²SCAN+rVV10": {"on_each_member's_sign": {"agree": 2, "disagree": 0}, "on_each_pair's_order": {"agree": 1, "disagree": 0}, "mean_difference": -2.61, "mean_absolute_difference_as_percent_of_the_mean_size": 68.1, "mean_absolute_difference_in_changes_between_members_as_percent_of_their_mean_size": 63.3}}}, {"quantity": "the energy of the whole removal from this site, in eV", "methods_and_checks": ["A model of a step in thermal atomic layer etching. Materials and reagents are varied systematically, so this pair needn't be a known or workable etch. Each value is the energy of its equation's right side less the left, so a large positive one is a very unfavourable step. What isn't in square brackets is a gas. Each gas is the one written molecule, though some would condense or form dimers, as those of Al and Ga do strongly. Plane-wave PAW DFT, with no zero-point terms. Learned potentials proposed the structures, r²SCAN+rVV10 converged them, and any other method is a single point on those. RPBE has no dispersion term, so can put a state that dispersion binds, as it does a large adsorbed molecule, far too high. This sort of step hasn't been checked against measurements on surfaces. With two or more ligands on the atom, one search alone can miss a far lower form. "], "members": [{"member": "1", "note": "[surface] + N₂H₄ → [vacancy] + ZnF₂(N₂H₄). Around the vacancy, 1 of the surface's own O has changed site. That state's energy includes this, on which the methods can differ much. The whole face can rebuild to a lower form.", "r²SCAN+rVV10": 1.65, "HSE06-D3(BJ)": 1.57, "rev-vdW-DF2": 1.28, "RPBE": 0.71, "ωB97M-V": 1.64}, {"member": "2", "note": "[surface] + 2 N₂H₄ → [vacancy] + ZnF₂(N₂H₄)₂. Around the vacancy, 1 of the surface's own O has changed site. That state's energy includes this, on which the methods can differ much. The whole face can rebuild to a lower form.", "r²SCAN+rVV10": 0.51, "HSE06-D3(BJ)": 0.54, "rev-vdW-DF2": 0.3, "RPBE": 0.1, "ωB97M-V": 0.57}], "agreement": {"margin": 0.03, "all methods but RPBE": {"on_each_member's_sign": {"agree": 2, "disagree": 0}, "on_each_pair's_order": {"agree": 1, "disagree": 0}}, "all methods": {"on_each_member's_sign": {"agree": 2, "disagree": 0}, "on_each_pair's_order": {"agree": 1, "disagree": 0}}, "HSE06-D3(BJ) against r²SCAN+rVV10": {"on_each_member's_sign": {"agree": 2, "disagree": 0}, "on_each_pair's_order": {"agree": 1, "disagree": 0}, "mean_difference": -0.025, "mean_absolute_difference_as_percent_of_the_mean_size": 5.1, "mean_absolute_difference_in_changes_between_members_as_percent_of_their_mean_size": 9.6}, "rev-vdW-DF2 against r²SCAN+rVV10": {"on_each_member's_sign": {"agree": 2, "disagree": 0}, "on_each_pair's_order": {"agree": 1, "disagree": 0}, "mean_difference": -0.29, "mean_absolute_difference_as_percent_of_the_mean_size": 26.9, "mean_absolute_difference_in_changes_between_members_as_percent_of_their_mean_size": 14.0}, "ωB97M-V against r²SCAN+rVV10": {"on_each_member's_sign": {"agree": 2, "disagree": 0}, "on_each_pair's_order": {"agree": 1, "disagree": 0}, "mean_difference": 0.025, "mean_absolute_difference_as_percent_of_the_mean_size": 3.2, "mean_absolute_difference_in_changes_between_members_as_percent_of_their_mean_size": 6.1}, "RPBE against r²SCAN+rVV10": {"on_each_member's_sign": {"agree": 2, "disagree": 0}, "on_each_pair's_order": {"agree": 1, "disagree": 0}, "mean_difference": -0.675, "mean_absolute_difference_as_percent_of_the_mean_size": 62.5, "mean_absolute_difference_in_changes_between_members_as_percent_of_their_mean_size": 46.5}}}]}